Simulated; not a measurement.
{"series": "The (10-10) films of MoP (WC type) whose faces are the two unlike sides of one cut, with the upper ending in P, with Cl on the upper face", "what_changes": "the thickness", "about": "These values are gathered from the members' own records, and the series may have further members that aren't given here. A pair of members is compared in the methods that have both. The methods disagree on it if two put it in opposite orders, each by more than any stated margin, and it's otherwise too close to tell if one is within that margin. Signs are counted likewise. A percentage is null where the mean size is within the margin. Agreement between methods doesn't show that they're right.", "quantities": [{"quantity": "the ballistic conductance per area along [0001], in 1/(fΩ m²)", "methods_and_checks": ["Plane-wave DFT in VASP, for perfect, free-standing cuts through the crystal, relaxed in r²SCAN, and scaled to each other method's lattice. The cover has one atom in each repeat of the bare film, or 9.7 per nm². It's perfectly ordered, so it changes the bands but scatters nothing. Its atoms lie 3.2 Å apart, in rows that are 3.2 Å apart and run at 0° to [0001] and 90° to [1-210]. PBEsol+SOC has spin–orbit coupling. Sizes are nominal. The ballistic conductance counts the open channels at 300 K, and isn't a resistivity. It hasn't been checked against measurements."], "members": [{"member": "0.84 nm, of Mo3ClP3", "note": "Cl atoms this close in their rows probably repel one another, so they bind more weakly than in a sparser cover, and their overlap may be much of the change in conductance.", "r²SCAN": 0.668, "PBEsol": 0.735, "RPBE": 0.692, "PBEsol+SOC": 0.727}, {"member": "1.12 nm, of Mo4ClP4", "note": "Cl atoms this close in their rows probably repel one another, so they bind more weakly than in a sparser cover, and their overlap may be much of the change in conductance.", "r²SCAN": 0.487, "PBEsol": 0.518, "RPBE": 0.505, "PBEsol+SOC": 0.513}], "agreement": {"margin": 0.02, "all methods": {"on_each_member's_sign": {"agree": 2, "disagree": 0}, "on_each_pair's_order": {"agree": 1, "disagree": 0}}, "PBEsol against r²SCAN": {"on_each_member's_sign": {"agree": 2, "disagree": 0}, "on_each_pair's_order": {"agree": 1, "disagree": 0}, "mean_difference": 0.049, "mean_absolute_difference_as_percent_of_the_mean_size": 8.5, "mean_absolute_difference_in_changes_between_members_as_percent_of_their_mean_size": 19.9}, "RPBE against r²SCAN": {"on_each_member's_sign": {"agree": 2, "disagree": 0}, "on_each_pair's_order": {"agree": 1, "disagree": 0}, "mean_difference": 0.021, "mean_absolute_difference_as_percent_of_the_mean_size": 3.6, "mean_absolute_difference_in_changes_between_members_as_percent_of_their_mean_size": 3.3}, "PBEsol+SOC against r²SCAN": {"on_each_member's_sign": {"agree": 2, "disagree": 0}, "on_each_pair's_order": {"agree": 1, "disagree": 0}, "mean_difference": 0.0425, "mean_absolute_difference_as_percent_of_the_mean_size": 7.4, "mean_absolute_difference_in_changes_between_members_as_percent_of_their_mean_size": 18.2}}}, {"quantity": "the ballistic conductance per area along [1-210], in 1/(fΩ m²)", "methods_and_checks": ["Plane-wave DFT in VASP, for perfect, free-standing cuts through the crystal, relaxed in r²SCAN, and scaled to each other method's lattice. The cover has one atom in each repeat of the bare film, or 9.7 per nm². It's perfectly ordered, so it changes the bands but scatters nothing. Its atoms lie 3.2 Å apart, in rows that are 3.2 Å apart and run at 0° to [0001] and 90° to [1-210]. PBEsol+SOC has spin–orbit coupling. Sizes are nominal. The ballistic conductance counts the open channels at 300 K, and isn't a resistivity. It hasn't been checked against measurements."], "members": [{"member": "0.84 nm, of Mo3ClP3", "note": "Cl atoms this close in their rows probably repel one another, so they bind more weakly than in a sparser cover, and their overlap may be much of the change in conductance.", "r²SCAN": 0.654, "PBEsol": 0.699, "RPBE": 0.672, "PBEsol+SOC": 0.694}, {"member": "1.12 nm, of Mo4ClP4", "note": "Cl atoms this close in their rows probably repel one another, so they bind more weakly than in a sparser cover, and their overlap may be much of the change in conductance.", "r²SCAN": 0.516, "PBEsol": 0.537, "RPBE": 0.521, "PBEsol+SOC": 0.533}], "agreement": {"margin": 0.02, "all methods": {"on_each_member's_sign": {"agree": 2, "disagree": 0}, "on_each_pair's_order": {"agree": 1, "disagree": 0}}, "PBEsol against r²SCAN": {"on_each_member's_sign": {"agree": 2, "disagree": 0}, "on_each_pair's_order": {"agree": 1, "disagree": 0}, "mean_difference": 0.033, "mean_absolute_difference_as_percent_of_the_mean_size": 5.6, "mean_absolute_difference_in_changes_between_members_as_percent_of_their_mean_size": 17.4}, "RPBE against r²SCAN": {"on_each_member's_sign": {"agree": 2, "disagree": 0}, "on_each_pair's_order": {"agree": 1, "disagree": 0}, "mean_difference": 0.0115, "mean_absolute_difference_as_percent_of_the_mean_size": 2.0, "mean_absolute_difference_in_changes_between_members_as_percent_of_their_mean_size": 9.4}, "PBEsol+SOC against r²SCAN": {"on_each_member's_sign": {"agree": 2, "disagree": 0}, "on_each_pair's_order": {"agree": 1, "disagree": 0}, "mean_difference": 0.0285, "mean_absolute_difference_as_percent_of_the_mean_size": 4.9, "mean_absolute_difference_in_changes_between_members_as_percent_of_their_mean_size": 16.7}}}, {"quantity": "the adsorption energy over half a molecule, in eV", "methods_and_checks": ["Plane-wave DFT in VASP, for perfect, free-standing cuts through the crystal, relaxed in r²SCAN, and scaled to each other method's lattice. The cover has one atom in each repeat of the bare film, or 9.7 per nm². It's perfectly ordered, so it changes the bands but scatters nothing. Its atoms lie 3.2 Å apart, in rows that are 3.2 Å apart and run at 0° to [0001] and 90° to [1-210]. PBEsol+SOC has spin–orbit coupling. Sizes are nominal. The ballistic conductance counts the open channels at 300 K, and isn't a resistivity. It hasn't been checked against measurements."], "members": [{"member": "0.84 nm, of Mo3ClP3", "note": "Cl atoms this close in their rows probably repel one another, so they bind more weakly than in a sparser cover, and their overlap may be much of the change in conductance.", "r²SCAN": -1.23, "PBEsol": -1.22, "RPBE": -0.84}, {"member": "1.12 nm, of Mo4ClP4", "note": "Cl atoms this close in their rows probably repel one another, so they bind more weakly than in a sparser cover, and their overlap may be much of the change in conductance.", "r²SCAN": -1.2, "PBEsol": -1.2, "RPBE": -0.82}], "agreement": {"margin": 0.03, "all methods": {"on_each_member's_sign": {"agree": 2, "disagree": 0}, "on_each_pair's_order": {"agree": 0, "disagree": 0, "too_close_to_tell": 1}}, "PBEsol against r²SCAN": {"on_each_member's_sign": {"agree": 2, "disagree": 0}, "on_each_pair's_order": {"agree": 0, "disagree": 0, "too_close_to_tell": 1}, "mean_difference": 0.005, "mean_absolute_difference_as_percent_of_the_mean_size": 0.4, "mean_absolute_difference_in_changes_between_members_as_percent_of_their_mean_size": 33.3}, "RPBE against r²SCAN": {"on_each_member's_sign": {"agree": 2, "disagree": 0}, "on_each_pair's_order": {"agree": 0, "disagree": 0, "too_close_to_tell": 1}, "mean_difference": 0.385, "mean_absolute_difference_as_percent_of_the_mean_size": 31.7, "mean_absolute_difference_in_changes_between_members_as_percent_of_their_mean_size": 33.3}}}]}